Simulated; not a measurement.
{"formula": "SrCmIO6", "space_group": "P-31c", "property": "Bader charges", "method": {"name": "r²SCAN, with Bader's analysis of the density", "program": "our DFT code", "known_error": "In our tests on over 100 crystals, our DFT code's and VASP's mean charges of an element differed by 0.01 e in the median, and by about 0.3 e at most, in perchlorates, where our DFT code's match a calculation with all the electrons."}, "notes": ["A Bader charge is not an oxidation state: in a salt it's usually smaller, and in an alloy it also counts how the atoms share the space.", "Our own script averages the atoms' charges, and gives any maximum of the density on a bond between two like atoms of a non-metal or metalloid to those atoms.", "The values leave out spin–orbit coupling.", "The remaining notes are on the crystal's structure and ground state.", "Nearly all the compounds of Cm from which the hull is built are copies of like elements' compounds, so a missing competing phase is likelier than usual.", "The gap in r²SCAN is typically 20 to 30% too narrow, by our tests.", "With spin–orbit coupling a gap in r²SCAN is usually too narrow, so it needn't be nearer the real one than the gap without.", "r²SCAN can choose the wrong magnetic order, or give one to a crystal that really has none."], "caution": "The crystal's structure or ground state is in some doubt; see the notes after the results.", "values": {"mean_charges_e": {"Sr": 1.7, "Cm": 2.17, "I": 3.64, "O": -1.25}, "mean_basin_volumes_Å3": {"Sr": 18.1, "Cm": 18.7, "I": 8.4, "O": 15.9}}, "structure": {"cell": {"a": 5.764, "c": 9.795}, "sites": [["Sr", "2b", 0, 0, 0], ["Cm", "2c", "1/3", "2/3", 0.25], ["I", "2d", "2/3", "1/3", 0.25], ["O", "12i", 0.0598, 0.4001, 0.641]], "relaxed_in": "r²SCAN", "starting_structure": "a guess, made by putting other elements into another crystal's structure, with its cell estimated from like compounds, by learned potentials and a fit to DFT's volumes"}, "ground_state": {"method": "r²SCAN", "program": "our DFT code", "energy_above_hull_meV_per_atom": 27, "magnetic_order": "antiferromagnetic"}, "notes_on_the_results": {"notes": ["The remaining notes are on the crystal's structure and ground state.", "The ground state's band edges weren't searched for again with spin–orbit coupling, so its gap with that may be too wide."]}, "run_times": {"this_property": ["Our DFT code, r²SCAN single point with Bader charges (36 atoms, 96 k-points, spin-polarised): 4.3 min on 16 vCPUs (Intel Xeon)."]}}